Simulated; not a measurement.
{"formula": "Zr8NiCu3", "space_group": "P4/mmm", "property": "Bader charges", "method": {"name": "r²SCAN, with Bader's analysis of the density", "program": "our DFT code", "known_error": "In our tests on over 100 crystals, our DFT code's and VASP's mean charges of an element differed by 0.01 e in the median, and by about 0.3 e at most, in perchlorates, where our DFT code's match a calculation with all the electrons."}, "notes": ["A Bader charge is not an oxidation state: in a salt it's usually smaller, and in an alloy it also counts how the atoms share the space.", "Our own script averages the atoms' charges, and gives any maximum of the density on a bond between two like atoms of a non-metal or metalloid to those atoms.", "Electrons between the atoms, as in an electride, count as an atom's unless the density has a maximum there."], "caution": "Some of these results are doubtful; see the notes after them.", "structure": {"cell": {"a": 3.218, "c": 22.134}, "sites": [["Zr", "2g", 0, 0, 0.1691], ["Zr", "2g", 0, 0, 0.3252], ["Zr", "2h", 0.5, 0.5, 0.0728], ["Zr", "2h", 0.5, 0.5, 0.4222], ["Ni", "1a", 0, 0, 0], ["Cu", "1b", 0, 0, 0.5], ["Cu", "2h", 0.5, 0.5, 0.2467]], "relaxed_in": "r²SCAN", "starting_structure": "a guess, made by putting other elements into another crystal's structure, and relaxing or resizing it with learned potentials"}, "values": {"mean_charges_e": {"Zr": null, "Ni": -1.43, "Cu": -1.24}, "mean_basin_volumes_Å3": {"Zr": 18.3, "Ni": 19.3, "Cu": 19.7}, "electrons_outside_the_atoms_per_formula_unit": null}, "ground_state": {"method": "r²SCAN", "program": "our DFT code", "energy_above_hull_meV_per_atom": 15, "magnetic_order": "none"}, "notes_on_the_results": {"notes": ["The density has maxima away from the nuclei, whose 0.86 electrons per formula unit belong to no atom.", "Some are so faint that a small change of the density could remove them. Zr has +0.75 e with them and about +0.64 without, so its charge is not settled."]}, "run_times": {"this_property": ["Our DFT code, r²SCAN single point with Bader charges (12 atoms, 484 k-points): 77 s on 4 vCPUs (AMD EPYC)."]}}